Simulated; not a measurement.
{"series": "Selective deposition: Ru(tmm)(CO)₃ [tricarbonyl(trimethylenemethane)ruthenium] on a layer of PhNMe₂ [N,N-dimethylaniline] on each surface", "what_changes": "the surface", "about": "These values are gathered from the members' own records, and the series may have further members that aren't given here. A pair of members is compared in the methods that have both. The methods disagree on it if two put it in opposite orders, each by more than any stated margin, and it's otherwise too close to tell if one is within that margin. Signs are counted likewise. A percentage is null where the mean size is within the margin. Agreement between methods doesn't show that they're right.", "quantities": [{"quantity": "the whole precursor's adsorption energy on the full layer, in eV", "methods_and_checks": ["Plane-wave PAW DFT on slabs in the DFT code. Learned potentials proposed the structures, r²SCAN+rVV10 converged them, and any other method is a single point on those. Energies have no zero-point terms. Each member has the fastest of its searched reactions, by transition-state theory at 250 °C and 10 Pa, so the sort can change along the series. A product can fall back until its by-product leaves, or until a further step uses it up, which is assumed to take a second. An H atom that splits off an arriving molecule on a metal is assumed not to return. The layer is one packing in a small periodic cell, on an ideal slab, and a missing molecule repeats in every cell. A real layer has a range of gaps, and boundaries and dirt, and can spread aside to make room. A co-reactant can also change it, as by hydrolysing a silane's remaining ligands. So these numbers don't say whether a real film grows. No barrier in a layer has been checked against a measurement. Forty cases on layers were searched again, from another seed and with twice the effort. In r²SCAN+rVV10, 76 bound states moved by 0.06 eV on average (5% of the binding), and three were lower by 0.2 to 0.9 eV. 126 reactions' tops moved by 0.15 eV (13% of their mean distance from the gas's level): 12 were lower by 0.2 to 1.3 eV, and 14 higher by 0.2 to 1.0. So the fastest rate at 250 °C moved over a hundredfold on 17 of 75 faces. Both searches share their potentials and their rules for sites, and can miss the same path. These are calculated steps on ideal slabs, and no forecast of whether or where a film grows, even where the methods agree. A rule that we built on such steps called 22 of 50 published cases of selective deposition rightly (44%), where always saying “no selectivity” gets 25."], "members": [{"member": "bare Ru(0001)", "r²SCAN+rVV10": -0.61, "rev-vdW-DF2": -0.47, "optB88-vdW": -0.68}, {"member": "bare TiN(100)", "r²SCAN+rVV10": -0.59, "rev-vdW-DF2": -0.49, "optB88-vdW": -0.69}], "agreement": {"margin": 0.1, "all methods": {"on_each_member's_sign": {"agree": 2, "disagree": 0}, "on_each_pair's_order": {"agree": 0, "disagree": 0, "too_close_to_tell": 1}}, "rev-vdW-DF2 against r²SCAN+rVV10": {"on_each_member's_sign": {"agree": 2, "disagree": 0}, "on_each_pair's_order": {"agree": 0, "disagree": 0, "too_close_to_tell": 1}, "mean_difference": 0.12, "mean_absolute_difference_as_percent_of_the_mean_size": 20.0, "mean_absolute_difference_in_changes_between_members_as_percent_of_their_mean_size": null}, "optB88-vdW against r²SCAN+rVV10": {"on_each_member's_sign": {"agree": 2, "disagree": 0}, "on_each_pair's_order": {"agree": 0, "disagree": 0, "too_close_to_tell": 1}, "mean_difference": -0.085, "mean_absolute_difference_as_percent_of_the_mean_size": 14.2, "mean_absolute_difference_in_changes_between_members_as_percent_of_their_mean_size": null}}}, {"quantity": "the energy of the fastest reaction's top on the full layer, from the reactants, in eV", "methods_and_checks": ["Plane-wave PAW DFT on slabs in the DFT code. Learned potentials proposed the structures, r²SCAN+rVV10 converged them, and any other method is a single point on those. Energies have no zero-point terms. Each member has the fastest of its searched reactions, by transition-state theory at 250 °C and 10 Pa, so the sort can change along the series. A product can fall back until its by-product leaves, or until a further step uses it up, which is assumed to take a second. An H atom that splits off an arriving molecule on a metal is assumed not to return. The layer is one packing in a small periodic cell, on an ideal slab, and a missing molecule repeats in every cell. A real layer has a range of gaps, and boundaries and dirt, and can spread aside to make room. A co-reactant can also change it, as by hydrolysing a silane's remaining ligands. So these numbers don't say whether a real film grows. No barrier in a layer has been checked against a measurement. Forty cases on layers were searched again, from another seed and with twice the effort. In r²SCAN+rVV10, 76 bound states moved by 0.06 eV on average (5% of the binding), and three were lower by 0.2 to 0.9 eV. 126 reactions' tops moved by 0.15 eV (13% of their mean distance from the gas's level): 12 were lower by 0.2 to 1.3 eV, and 14 higher by 0.2 to 1.0. So the fastest rate at 250 °C moved over a hundredfold on 17 of 75 faces. Both searches share their potentials and their rules for sites, and can miss the same path. These are calculated steps on ideal slabs, and no forecast of whether or where a film grows, even where the methods agree. A rule that we built on such steps called 22 of 50 published cases of selective deposition rightly (44%), where always saying “no selectivity” gets 25."], "members": [{"member": "bare Ru(0001)", "note": "Ru(tmm)(CO)₃ → Ru(tmm)(CO)₂* + CO*. Its top is a constrained structure, and no saddle. Somewhere on its path inhibitors have moved across the face, with no barrier calculated for that.", "r²SCAN+rVV10": 0.61, "rev-vdW-DF2": 0.96, "optB88-vdW": 0.77}, {"member": "bare TiN(100)", "note": "Ru(tmm)(CO)₃ → Ru(tmm)(CO)₂* + CO*.", "r²SCAN+rVV10": 1.38, "rev-vdW-DF2": 1.67, "optB88-vdW": 1.27}], "agreement": {"margin": 0.1, "all methods": {"on_each_member's_sign": {"agree": 2, "disagree": 0}, "on_each_pair's_order": {"agree": 1, "disagree": 0}}, "rev-vdW-DF2 against r²SCAN+rVV10": {"on_each_member's_sign": {"agree": 2, "disagree": 0}, "on_each_pair's_order": {"agree": 1, "disagree": 0}, "mean_difference": 0.32, "mean_absolute_difference_as_percent_of_the_mean_size": 32.2, "mean_absolute_difference_in_changes_between_members_as_percent_of_their_mean_size": 7.8}, "optB88-vdW against r²SCAN+rVV10": {"on_each_member's_sign": {"agree": 2, "disagree": 0}, "on_each_pair's_order": {"agree": 1, "disagree": 0}, "mean_difference": 0.025, "mean_absolute_difference_as_percent_of_the_mean_size": 13.6, "mean_absolute_difference_in_changes_between_members_as_percent_of_their_mean_size": 35.1}}}, {"quantity": "the whole precursor's adsorption energy on the layer with one molecule missing, in eV", "methods_and_checks": ["Plane-wave PAW DFT on slabs in the DFT code. Learned potentials proposed the structures, r²SCAN+rVV10 converged them, and any other method is a single point on those. Energies have no zero-point terms. Each member has the fastest of its searched reactions, by transition-state theory at 250 °C and 10 Pa, so the sort can change along the series. A product can fall back until its by-product leaves, or until a further step uses it up, which is assumed to take a second. An H atom that splits off an arriving molecule on a metal is assumed not to return. The layer is one packing in a small periodic cell, on an ideal slab, and a missing molecule repeats in every cell. A real layer has a range of gaps, and boundaries and dirt, and can spread aside to make room. A co-reactant can also change it, as by hydrolysing a silane's remaining ligands. So these numbers don't say whether a real film grows. No barrier in a layer has been checked against a measurement. Forty cases on layers were searched again, from another seed and with twice the effort. In r²SCAN+rVV10, 76 bound states moved by 0.06 eV on average (5% of the binding), and three were lower by 0.2 to 0.9 eV. 126 reactions' tops moved by 0.15 eV (13% of their mean distance from the gas's level): 12 were lower by 0.2 to 1.3 eV, and 14 higher by 0.2 to 1.0. So the fastest rate at 250 °C moved over a hundredfold on 17 of 75 faces. Both searches share their potentials and their rules for sites, and can miss the same path. These are calculated steps on ideal slabs, and no forecast of whether or where a film grows, even where the methods agree. A rule that we built on such steps called 22 of 50 published cases of selective deposition rightly (44%), where always saying “no selectivity” gets 25."], "members": [{"member": "bare Ru(0001)", "r²SCAN+rVV10": -1.03, "rev-vdW-DF2": -0.73, "optB88-vdW": -0.77}, {"member": "bare TiN(100)", "r²SCAN+rVV10": -1.05, "rev-vdW-DF2": -0.8, "optB88-vdW": -1.13}], "agreement": {"margin": 0.1, "all methods": {"on_each_member's_sign": {"agree": 2, "disagree": 0}, "on_each_pair's_order": {"agree": 0, "disagree": 0, "too_close_to_tell": 1}}, "rev-vdW-DF2 against r²SCAN+rVV10": {"on_each_member's_sign": {"agree": 2, "disagree": 0}, "on_each_pair's_order": {"agree": 0, "disagree": 0, "too_close_to_tell": 1}, "mean_difference": 0.275, "mean_absolute_difference_as_percent_of_the_mean_size": 26.4, "mean_absolute_difference_in_changes_between_members_as_percent_of_their_mean_size": null}, "optB88-vdW against r²SCAN+rVV10": {"on_each_member's_sign": {"agree": 2, "disagree": 0}, "on_each_pair's_order": {"agree": 0, "disagree": 0, "too_close_to_tell": 1}, "mean_difference": 0.09, "mean_absolute_difference_as_percent_of_the_mean_size": 16.3, "mean_absolute_difference_in_changes_between_members_as_percent_of_their_mean_size": null}}}, {"quantity": "the energy of the fastest reaction's top on the layer with one molecule missing, from the reactants, in eV", "methods_and_checks": ["Plane-wave PAW DFT on slabs in the DFT code. Learned potentials proposed the structures, r²SCAN+rVV10 converged them, and any other method is a single point on those. Energies have no zero-point terms. Each member has the fastest of its searched reactions, by transition-state theory at 250 °C and 10 Pa, so the sort can change along the series. A product can fall back until its by-product leaves, or until a further step uses it up, which is assumed to take a second. An H atom that splits off an arriving molecule on a metal is assumed not to return. The layer is one packing in a small periodic cell, on an ideal slab, and a missing molecule repeats in every cell. A real layer has a range of gaps, and boundaries and dirt, and can spread aside to make room. A co-reactant can also change it, as by hydrolysing a silane's remaining ligands. So these numbers don't say whether a real film grows. No barrier in a layer has been checked against a measurement. Forty cases on layers were searched again, from another seed and with twice the effort. In r²SCAN+rVV10, 76 bound states moved by 0.06 eV on average (5% of the binding), and three were lower by 0.2 to 0.9 eV. 126 reactions' tops moved by 0.15 eV (13% of their mean distance from the gas's level): 12 were lower by 0.2 to 1.3 eV, and 14 higher by 0.2 to 1.0. So the fastest rate at 250 °C moved over a hundredfold on 17 of 75 faces. Both searches share their potentials and their rules for sites, and can miss the same path. These are calculated steps on ideal slabs, and no forecast of whether or where a film grows, even where the methods agree. A rule that we built on such steps called 22 of 50 published cases of selective deposition rightly (44%), where always saying “no selectivity” gets 25."], "members": [{"member": "bare Ru(0001)", "note": "Ru(tmm)(CO)₃ → Ru(tmm)(CO)₂* + CO*.", "r²SCAN+rVV10": -4.26, "rev-vdW-DF2": -3.62, "optB88-vdW": -3.47}, {"member": "bare TiN(100)", "note": "Ru(tmm)(CO)₃ → Ru(tmm)(CO)₂* + CO*.", "r²SCAN+rVV10": -0.71, "rev-vdW-DF2": -0.36, "optB88-vdW": -0.75}], "agreement": {"margin": 0.1, "all methods": {"on_each_member's_sign": {"agree": 2, "disagree": 0}, "on_each_pair's_order": {"agree": 1, "disagree": 0}}, "rev-vdW-DF2 against r²SCAN+rVV10": {"on_each_member's_sign": {"agree": 2, "disagree": 0}, "on_each_pair's_order": {"agree": 1, "disagree": 0}, "mean_difference": 0.495, "mean_absolute_difference_as_percent_of_the_mean_size": 19.9, "mean_absolute_difference_in_changes_between_members_as_percent_of_their_mean_size": 8.2}, "optB88-vdW against r²SCAN+rVV10": {"on_each_member's_sign": {"agree": 2, "disagree": 0}, "on_each_pair's_order": {"agree": 1, "disagree": 0}, "mean_difference": 0.375, "mean_absolute_difference_as_percent_of_the_mean_size": 16.7, "mean_absolute_difference_in_changes_between_members_as_percent_of_their_mean_size": 23.4}}}]}